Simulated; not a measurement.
{"formula": "Fr2LiBr3", "space_group": "Cmcm", "property": "effective masses", "method": {"name": "r²SCAN+rVV10 without spin–orbit coupling or phonons, as the bare bands' conductivity masses, averaged over each edge's carriers at 300 K", "program": "The DFT code and BoltzTraP2 26.3.1", "known_error": "In our tests against HSE06 with spin–orbit coupling, r²SCAN's mean masses were 8% off for the electrons of 12 semiconductors and 13% off for the holes of nine, which were mostly too light."}, "notes": ["A carrier's mass is the harmonic mean over directions.", "The distance to the next band is the least at one k-point, among the states within 0.1 eV of the edge.", "Spin–orbit coupling on its heavy atoms can change the masses markedly.", "Coordinates of k are in the reciprocal axes of the conventional cell.", "The remaining notes are on the crystal's structure and ground state.", "Nearly all the compounds of Fr from which the hull is built are copies of like elements' compounds, so a missing competing phase is likelier than usual.", "The gap of a halide in r²SCAN+rVV10 is typically 25 to 35% too narrow, by our tests.", "With spin–orbit coupling a gap in r²SCAN+rVV10 is usually too narrow, so it needn't be nearer the real one than the gap without."], "values": {"electron_mass_mₑ": 0.33, "electron_masses_by_direction_mₑ": {"along c": 0.32, "along a": 0.33, "along b": 0.34}, "electron_density_of_states_mass_mₑ": 0.32, "effective_density_of_conduction_states_at_300_K_per_cm3": 4.6e+18, "conduction_bottom_at": "Γ", "distance_to_the_next_conduction_band_eV": 0.81, "hole_mass_mₑ": 2.5, "hole_masses_by_direction_mₑ": {"along c": 1.0, "along a": 5.6, "along b": 28}, "hole_density_of_states_mass_mₑ": 3.8, "effective_density_of_valence_states_at_300_K_per_cm3": 1.9e+20, "valence_top_at": "zone-boundary point k = (0, 1, 0)", "distance_to_the_next_valence_band_eV": 0.0}, "structure": {"cell": {"a": 4.444, "b": 24.578, "c": 8.12}, "sites": [["Fr", "4c", 0, 0.0034, 0.25], ["Fr", "4c", 0, 0.822, 0.25], ["Li", "4c", 0, 0.6481, 0.25], ["Br", "4c", 0, 0.202, 0.25], ["Br", "8f", 0, 0.4116, 0.0024]], "relaxed_in": "r²SCAN+rVV10", "starting_structure": "a guess, made by putting other elements into another crystal's structure, with its cell estimated from like compounds, by learned potentials and a fit to DFT's volumes"}, "ground_state": {"method": "r²SCAN+rVV10", "program": "dft", "energy_above_hull_meV_per_atom": 10, "magnetic_order": "none"}, "notes_on_the_results": {"notes": ["The valence band comes within 0.02 eV of its top at Γ too."]}, "run_times": {"this_property": ["r²SCAN+rVV10 single point with band energies, 6 runs (12 atoms, 20 k-points): from 9 s (bands at 34 k-points) to 94 s (bands at 320 k-points) on 16 vCPUs, summing to 3.9 min.", "BoltzTraP2, band interpolation and Boltzmann transport (12 atoms, 11 bands, 392 irreducible k-points): 12 s on 4 vCPUs (AMD EPYC).", "Together these used 63 vCPU-minutes."]}}